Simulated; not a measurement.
{"formula": "RbSc(SeO3)(SeO4)", "space_group": "R-3m", "property": "effective masses", "method": {"name": "r²SCAN without spin–orbit coupling or phonons, as the bare bands' conductivity masses, averaged over each edge's carriers at 300 K", "program": "The DFT code and BoltzTraP2 26.3.1", "known_error": "We have no test on bands as narrow as its holes', whose masses depend strongly on the functional, and whose real carriers often hop as small polarons, while in our tests the electrons' masses of 12 semiconductors were 8% off HSE06's."}, "notes": ["A carrier's mass is the harmonic mean over directions.", "The distance to the next band is the least at one k-point, among the states within 0.1 eV of the edge.", "Values are capped at 50 mₑ. A heavier mass is only rough, and the interpolation's noise can make it far too light.", "Coordinates of k are in the reciprocal axes of the conventional cell.", "The remaining notes are on the crystal's structure and ground state.", "The gap in r²SCAN is typically 20 to 30% too narrow, by our tests."], "values": {"electron_mass_mₑ": 2.0, "electron_masses_by_direction_mₑ": {"in the ab plane": 1.4, "along c": "over 50"}, "electron_density_of_states_mass_mₑ": 2.6, "effective_density_of_conduction_states_at_300_K_per_cm3": 1e+20, "conduction_bottom_at": "Γ", "distance_to_the_next_conduction_band_eV": 0.08, "hole_mass_mₑ": 10, "hole_masses_by_direction_mₑ": {"in the ab plane": 6.8, "along c": "over 50"}, "hole_density_of_states_mass_mₑ": 15, "effective_density_of_valence_states_at_300_K_per_cm3": 1.5e+21, "valence_top_at": "near k = (0.27, 0.27, 0)", "distance_to_the_next_valence_band_eV": 0.01}, "structure": {"cell": {"a": 5.587, "c": 40.783}, "sites": [["Rb", "3a", 0, 0, 0], ["Rb", "3b", 0, 0, 0.5], ["Sc", "6c", 0, 0, 0.0972], ["Se", "6c", 0, 0, 0.228], ["Se", "6c", 0, 0, 0.3833], ["O", "6c", 0, 0, 0.3438], ["O", "18h", 0.156, 0.844, 0.7912], ["O", "18h", 0.1597, 0.8403, 0.6024]], "relaxed_in": "r²SCAN", "starting_structure": "a guess, made by putting other elements into another crystal's structure, and relaxing or resizing it with learned potentials"}, "ground_state": {"method": "r²SCAN", "program": "dft", "energy_above_hull_meV_per_atom": 0, "magnetic_order": "none"}, "notes_on_the_results": {"notes": ["Electrons, whose edge lies at Γ: 1.36 mₑ in the ab plane and 480 along c, with a harmonic mean of 2.04. Their density-of-states mass, with all bands and valleys, is 2.59 mₑ. At the edge's own wavevector, the next band lies 0.08 eV higher. Among the states within 0.1 eV of the edge, that vertical distance is no smaller.", "Holes, whose edge lies at a point near k = (0.27, 0.27, 0): 6.80 mₑ in the ab plane and 2600 along c, with a harmonic mean of 10.2. Their density-of-states mass, with all bands and valleys, is 15.4 mₑ. At the edge's own wavevector, the next band lies 0.08 eV lower. Among the states within 0.1 eV of the edge, that vertical distance falls to about 0.01 eV."]}, "run_times": {"this_property": ["r²SCAN single point with band energies, 2 runs (22 atoms, 32 k-points): 13 s (bands at 1 k-point) and 20 s (bands at 21 k-points) on 4 vCPUs (Intel Xeon).", "r²SCAN single point with band energies, 4 runs (22 atoms, 32 k-points): from 11 s (bands at 252 k-points) to 67 s (bands at 320 k-points) on 16 vCPUs, summing to 2.0 min.", "BoltzTraP2, band interpolation and Boltzmann transport (22 atoms, 6 bands, 392 irreducible k-points): 5 s on 4 vCPUs (AMD EPYC).", "Together these used 35 vCPU-minutes."]}}